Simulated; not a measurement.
{"material": "Pnma SrCaGe(100) on F-43m AlSb(110)", "family": "junctions of semiconductors and insulators", "design": {"substrate": "AlSb", "film": "SrCaGe", "fit": 1}, "method": "One abrupt interface between two stoichiometric slabs in vacuum, at 0 K, with the film strained to the substrate. Indices are on the axes of each space group's standard setting. Each crystal was relaxed beforehand in r²SCAN+rVV10 in VASP. The learned potential PET-MAD ranked its faces and endings, and with D3 chose the arrangement, and but for magnetic metals and some other magnets set the film's thinning and inner displacements and each slab's far face, which DFT holds as they are. r²SCAN+rVV10 in our DFT code (PAW, 480 eV, dipole correction) relaxed up to 6 Å on each side of the interface, and the same atoms of each slab alone, for up to three pairs of endings. The values are those of the pair with the highest work of separation less the cost of its two cuts, which is the potential's less what the bare slabs gain in DFT. Band edges are those of the unstrained bulk crystals in HSE06, plus any spin–orbit shift from r²SCAN in VASP, lined up by the atoms' potentials in each slab's middle, and followed to the interface along any field there.", "check_against_measurements": {"summary": "The valence offsets were compared with published measurements on 103 pairs, whatever face was measured, and the conduction offsets on 40, many of them derived from measured gaps. They were 0.91 and 0.93 eV off (root mean square). Half of the valence offsets were within 0.38 eV, but 19 missed by over 1 eV, and the worst by 3.9 eV. Sorted afterwards, those with a face that is said to be made neutral by a partly filled plane, or with a warning of a field, did no better than predicting no change, and those with a gap of over 6 eV were about 1.2 eV off. The work and the dipole are unchecked. About a fifth of the library was added after this comparison: most of its magnets, ordered alloys and semimetals, every crystal of over 24 atoms, and those with Pr, Nd or a noble gas.", "properties": {"valence offset": {"bar": "missed, with a mean error in a change of 0.92 eV, against a bar of 0.35 and 1.76 for predicting no change", "least_change_taken_as_resolved": "0.95 eV"}, "conduction offset": {"bar": "missed, with a mean error in a change of 0.70 eV, against a bar of 0.35 and 1.42 for predicting no change", "least_change_taken_as_resolved": "0.95 eV"}}}, "known_limit": "Our DFT code often warns that a k-mesh, which is shifted off Γ, lacks the crystal's symmetry. For 107 bulk crystals with that warning, the HSE06 gaps were within 0.1 eV of VASP's. Its effect on the slabs is untested.", "warnings": ["Nothing tests how far the two crystals would react in time, or whether this interface could be grown. Other faces, endings or oxygen contents can give very different values."], "caution": "Some of these results are doubtful; see the notes after them.", "substrate": {"formula": "AlSb", "space_group": "F-43m", "lattice_lengths_A": [6.165, 6.165, 6.165], "face": "(110)", "cells_in_the_ending": 1, "outer_planes_before_relaxing": "AlSb, AlSb at 2.2 Å", "on_the_relaxed_bare_face": "each element's outermost atom lies at a depth of 0.0 Å for Sb and 0.8 Å for Al", "hse06_gap_eV": 1.55, "r2scan_rvv10_gap_without_spin_orbit_coupling_eV": 1.45, "spin_orbit_coupling_included": true, "bare_ionisation_energy_eV": 5.07, "bare_electron_affinity_eV": 3.51}, "film": {"formula": "SrCaGe", "space_group": "Pnma", "lattice_lengths_A": [8.089, 4.923, 9.116], "face": "(100)", "cells_in_the_ending": 1, "outer_planes_before_relaxing": "Sr, Ca at 1.0 Å, Ge₂ at 1.8 Å, Ca at 2.7 Å", "on_the_relaxed_bare_face": "each element's outermost atom lies at a depth of 0.0 Å for Sr, 0.6 Å for Ca and 1.3 Å for Ge", "note": "The lattice lengths are the unstrained crystal's, and the bare levels the strained film's.", "hse06_gap_eV": 0.86, "r2scan_rvv10_gap_without_spin_orbit_coupling_eV": 0.73, "spin_orbit_coupling_included": true, "bare_ionisation_energy_eV": 2.42, "bare_electron_affinity_eV": 1.57}, "fit": "3 cells of SrCaGe(100) on 5 of AlSb(110), with [011] along [1-11], in 134.4 Å² and 218 atoms; the film is strained by +3.1% and −3.2% in the plane and +0.2% along its normal", "values": {"valence_offset_eV": 0.32, "conduction_offset_eV": -0.38, "work_of_separation_J_per_m2": 0.99, "shortest_distance_across_A": 2.35, "interface_dipole_eV": -2.32, "alignment": "straddling (type I), with the lower conduction edge in SrCaGe and the higher valence edge in SrCaGe"}, "standard_errors": {}, "definitions": {"valence_offset_eV": "The film's valence edge less the substrate's.", "conduction_offset_eV": "The film's conduction edge less the substrate's.", "work_of_separation_J_per_m2": "The energy to part the interface into two relaxed slabs, with the film still strained.", "shortest_distance_across_A": "The shortest distance between an atom of the substrate and one of the film.", "interface_dipole_eV": "How far joining raises the film's levels against the substrate's, from where a common vacuum level puts them."}, "search": ["the learned potential PET-MAD, with D3's dispersion, relaxed 32 placings, and has a work of separation of 1.10 J/m² for this one", "AlSb ends, before relaxing and in one cell of its face, in AlSb, AlSb at 2.2 Å", "SrCaGe ends, before relaxing and in one cell of its face, in Sr, Ca at 1.0 Å, Ge₂ at 1.8 Å, Ca at 2.7 Å"], "other_endings": [], "bonding": "shortest distance across 2.35 Å (Ge–Al, the film's atom first); contacts within 1.17 times their covalent radii and 0.7 Å of both atoms' shortest: Ge–Al 2.2 per nm² at 2.35–2.50 Å, Ca–Sb 4.5 per nm² at 3.12–3.67 Å, Sr–Sb 8.9 per nm² at 3.29–3.88 Å, Ca–Al 0.7 per nm² at 3.46 Å, Sr–Al 3.0 per nm² at 3.59–3.67 Å", "structure": {"cell_A": [[-8.719, 6.165, 0.0], [-4.359, -12.33, 0.0], [0.0, 0.0, 60.48]], "symbols": "Al Sb Al Sb Al Sb Al Sb Al Sb Al Sb Al Sb Al Sb Al Sb Al Sb Al Sb Al Sb Al Sb Al Sb Al Sb Al Sb Al Sb Al Sb Al Sb Al Sb Al Sb Al Sb Al Sb Al Sb Al Sb Al Sb Al Sb Al Sb Al Sb Al Sb Al Sb Al Sb Al Sb Al Sb Al Sb Al Sb Al Sb Al Sb Al Sb Al Sb Al Sb Al Sb Al Sb Al Sb Al Sb Al Sb Al Sb Al Sb Al Sb Al Sb Al Sb Al Sb Al Sb Al Sb Al Sb Sr Ca Ge Ge Ca Sr Sr Ca Ge Ge Ca Sr Sr Ca Ge Ge Ca Sr Sr Ca Ge Ge Ca Sr Sr Ca Ge Ge Ca Sr Sr Ca Ge Ge Ca Sr Sr Ca Ge Ge Ca Sr Sr Ca Ge Ge Ca Sr Sr Ca Ge Ge Ca Sr Sr Ca Ge Ge Ca Sr Sr Ca Ge Ge Ca Sr Sr Ca Ge Ge Ca Sr Sr Ca Ge Ge Ca Sr Sr Ca Ge Ge Ca Sr Sr Ca Ge Ge Ca Sr Sr Ca Ge Ge Ca Sr Sr Ca Ge Ge Ca Sr Sr Ca Ge Ge Ca Sr", "substrate_atoms": 110, "positions_from_the_learned_potential_A": [[-8.73, -5.68, 7.55], [-6.54, -4.43, 6.74], [-6.54, -3.11, 9.06], [-8.72, -1.56, 9.2], [-8.72, -6.14, 11.36], [-6.54, -4.59, 11.32], [-6.54, -3.08, 13.52], [-8.72, -1.54, 13.52], [-8.72, -6.17, 15.7], [-6.54, -4.62, 15.7], [-6.54, -3.08, 17.88], [-8.72, -1.54, 17.88], [-8.72, -6.17, 20.06], [-6.54, -4.62, 20.06], [-6.54, -3.08, 22.24], [-8.72, -1.54, 22.24], [-8.75, -6.13, 24.38], [-6.5, -4.65, 24.39], [-6.44, -3.11, 26.55], [-8.76, -1.7, 26.49], [-9.05, -5.17, 27.09], [-6.89, -4.68, 28.65], [-8.73, 0.49, 7.55], [-6.54, 1.73, 6.74], [-6.54, 3.06, 9.06], [-8.72, 4.61, 9.2], [-8.72, 0.02, 11.36], [-6.54, 1.57, 11.32], [-6.54, 3.08, 13.52], [-8.72, 4.62, 13.52], [-8.72, 0.0, 15.7], [-6.54, 1.54, 15.7], [-6.54, 3.08, 17.88], [-8.72, 4.62, 17.88], [-8.72, -0.0, 20.06], [-6.54, 1.54, 20.06], [-6.54, 3.08, 22.24], [-8.72, 4.62, 22.24], [-8.76, -0.01, 24.39], [-6.54, 1.43, 24.31], [-6.71, 3.08, 26.32], [-8.73, 4.73, 26.77], [-8.93, 0.73, 27.44], [-6.71, 1.66, 28.61], [-4.37, -5.68, 7.55], [-2.18, -4.43, 6.74], [-2.18, -3.11, 9.06], [-4.36, -1.56, 9.2], [-4.36, -6.14, 11.36], [-2.18, -4.59, 11.32], [-2.18, -3.08, 13.52], [-4.36, -1.54, 13.52], [-4.36, -6.17, 15.7], [-2.18, -4.62, 15.7], [-2.18, -3.08, 17.88], [-4.36, -1.54, 17.88], [-4.36, -6.17, 20.06], [-2.18, -4.62, 20.06], [-2.18, -3.08, 22.24], [-4.36, -1.54, 22.24], [-4.34, -6.26, 24.51], [-2.22, -4.62, 24.42], [-2.17, -3.03, 26.56], [-4.36, -1.43, 26.85], [-4.66, -4.87, 29.96], [-2.28, -4.52, 28.81], [-4.37, 0.49, 7.55], [-6.54, -10.6, 6.74], [-6.54, -9.27, 9.06], [-8.72, -7.72, 9.2], [-4.36, 0.02, 11.36], [-6.54, -10.76, 11.32], [-6.54, -9.25, 13.52], [-8.72, -7.71, 13.52], [-4.36, 0.0, 15.7], [-6.54, -10.79, 15.7], [-6.54, -9.25, 17.88], [-8.72, -7.71, 17.88], [-4.36, -0.0, 20.06], [-6.54, -10.79, 20.06], [-6.54, -9.25, 22.24], [-8.72, -7.71, 22.24], [-4.34, -0.06, 24.5], [-2.19, 1.53, 24.35], [-6.42, -9.05, 26.33], [-8.81, -7.8, 26.5], [-4.41, 0.42, 29.12], [-6.56, -10.7, 28.35], [-4.37, -11.84, 7.55], [-10.9, -4.43, 6.74], [-10.9, -3.11, 9.06], [-4.36, -7.72, 9.2], [-4.36, -12.31, 11.36], [-10.9, -4.59, 11.32], [-10.9, -3.08, 13.52], [-4.36, -7.71, 13.52], [-4.36, -12.33, 15.7], [-10.9, -4.62, 15.7], [-10.9, -3.08, 17.88], [-4.36, -7.71, 17.88], [-8.72, 6.17, 20.06], [-10.9, -4.62, 20.06], [-10.9, -3.08, 22.24], [-4.36, -7.71, 22.24], [-0.04, -0.05, 24.47], [-10.97, -4.62, 24.45], [-11.11, -3.02, 26.63], [-4.39, -7.48, 26.89], [-4.49, -10.54, 29.96], [-10.72, -4.24, 29.05], [-6.53, -6.59, 53.74], [-4.78, -9.97, 53.11], [-7.87, -9.25, 52.5], [-12.12, -6.17, 51.94], [-9.25, -6.54, 51.33], [-2.23, 0.66, 50.37], [-5.95, -7.68, 49.99], [-12.02, -6.54, 48.92], [-9.08, -7.02, 48.27], [-4.73, -10.1, 48.02], [-7.67, -9.62, 47.31], [-1.58, -0.52, 46.3], [-6.58, -6.54, 45.94], [-4.84, -9.77, 44.93], [-7.79, -9.29, 44.22], [-12.14, -6.21, 43.97], [-9.2, -6.69, 43.26], [-2.22, 0.65, 42.25], [-5.94, -7.72, 41.89], [-12.03, -6.54, 40.87], [-9.08, -7.02, 40.17], [-4.73, -10.1, 39.91], [-7.67, -9.62, 39.21], [-1.58, -0.52, 38.19], [-6.58, -6.54, 37.83], [-4.84, -9.77, 36.82], [-7.79, -9.29, 36.11], [-12.14, -6.21, 35.86], [-9.2, -6.7, 35.14], [-2.15, 0.46, 34.05], [-6.01, -7.67, 33.85], [-11.89, -6.41, 32.71], [-9.06, -7.31, 32.25], [-4.61, -9.92, 32.25], [-7.44, -9.58, 31.13], [-1.68, -1.35, 29.74], [-6.53, 3.68, 53.74], [-4.78, 0.31, 53.11], [-7.87, 1.03, 52.5], [-3.4, -2.06, 51.94], [-9.25, 3.73, 51.33], [-6.59, -1.39, 50.37], [-5.95, 2.59, 49.99], [-3.3, -2.43, 48.92], [-9.08, 3.26, 48.27], [-4.73, 0.17, 48.02], [-7.67, 0.66, 47.31], [-5.94, -2.58, 46.3], [-6.58, 3.74, 45.94], [-4.84, 0.5, 44.93], [-7.79, 0.99, 44.22], [-3.43, -2.1, 43.97], [-9.2, 3.59, 43.26], [-6.58, -1.4, 42.25], [-5.94, 2.56, 41.89], [-3.31, -2.43, 40.87], [-9.08, 3.26, 40.17], [-4.73, 0.17, 39.91], [-7.67, 0.66, 39.21], [-5.94, -2.58, 38.19], [-6.58, 3.74, 37.83], [-4.84, 0.5, 36.82], [-7.79, 0.99, 36.11], [-3.43, -2.1, 35.86], [-9.18, 3.62, 35.25], [-6.64, -1.52, 34.01], [-6.09, 2.44, 33.52], [-3.31, -2.66, 32.59], [-9.12, 3.59, 32.38], [-4.45, -0.07, 31.57], [-8.75, 1.21, 30.92], [-6.85, -1.61, 29.76], [-2.17, -4.54, 53.74], [-9.13, -1.75, 53.11], [-3.51, -7.19, 52.5], [-7.76, -4.11, 51.94], [-4.89, -4.49, 51.33], [-10.95, -3.45, 50.37], [-10.31, 0.54, 49.99], [-7.66, -4.48, 48.92], [-4.73, -4.97, 48.27], [-9.09, -1.88, 48.02], [-3.31, -7.56, 47.31], [-10.29, -4.63, 46.3], [-2.22, -4.48, 45.94], [-9.2, -1.55, 44.93], [-3.43, -7.23, 44.22], [-7.79, -4.15, 43.97], [-4.84, -4.63, 43.26], [-10.94, -3.46, 42.25], [-10.3, 0.5, 41.89], [-7.67, -4.48, 40.87], [-4.73, -4.97, 40.17], [-9.09, -1.88, 39.91], [-3.31, -7.56, 39.21], [-10.29, -4.63, 38.19], [-2.22, -4.48, 37.83], [-9.2, -1.55, 36.82], [-3.43, -7.23, 36.11], [-7.79, -4.15, 35.86], [-4.91, -4.61, 35.2], [-10.74, -3.38, 34.13], [-10.34, 0.5, 33.95], [-7.81, -4.72, 31.77], [-4.62, -5.32, 32.29], [-8.99, -1.61, 32.05], [-2.91, -7.69, 30.65], [-10.53, -7.52, 29.44]], "relaxed_positions_A": [[-8.73, -5.68, 7.55], [-6.54, -4.43, 6.74], [-6.54, -3.11, 9.06], [-8.72, -1.56, 9.2], [-8.72, -6.14, 11.36], [-6.54, -4.59, 11.32], [-6.54, -3.08, 13.52], [-8.72, -1.54, 13.52], [-8.72, -6.17, 15.7], [-6.54, -4.62, 15.7], [-6.54, -3.08, 17.88], [-8.72, -1.54, 17.88], [-8.72, -6.17, 20.06], [-6.54, -4.62, 20.06], [-6.54, -3.08, 22.24], [-8.72, -1.54, 22.24], [-8.76, -6.15, 24.4], [-6.51, -4.67, 24.38], [-6.38, -3.15, 26.56], [-8.73, -1.78, 26.5], [-9.0, -5.2, 27.31], [-6.75, -4.72, 28.66], [-8.73, 0.49, 7.55], [-6.54, 1.73, 6.74], [-6.54, 3.06, 9.06], [-8.72, 4.61, 9.2], [-8.72, 0.02, 11.36], [-6.54, 1.57, 11.32], [-6.54, 3.08, 13.52], [-8.72, 4.62, 13.52], [-8.72, 0.0, 15.7], [-6.54, 1.54, 15.7], [-6.54, 3.08, 17.88], [-8.72, 4.62, 17.88], [-8.72, 0.0, 20.06], [-6.54, 1.54, 20.06], [-6.54, 3.08, 22.24], [-8.72, 4.62, 22.24], [-8.77, -0.02, 24.42], [-6.54, 1.44, 24.31], [-6.73, 3.07, 26.34], [-8.74, 4.72, 26.76], [-8.88, 0.59, 27.56], [-6.7, 1.65, 28.63], [-4.37, -5.68, 7.55], [-2.18, -4.43, 6.74], [-2.18, -3.11, 9.06], [-4.36, -1.56, 9.2], [-4.36, -6.14, 11.36], [-2.18, -4.59, 11.32], [-2.18, -3.08, 13.52], [-4.36, -1.54, 13.52], [-4.36, -6.17, 15.7], [-2.18, -4.62, 15.7], [-2.18, -3.08, 17.88], [-4.36, -1.54, 17.88], [-4.36, -6.17, 20.06], [-2.18, -4.62, 20.06], [-2.18, -3.08, 22.24], [-4.36, -1.54, 22.24], [-4.35, -6.26, 24.51], [-2.23, -4.62, 24.4], [-2.18, -3.05, 26.54], [-4.34, -1.42, 26.85], [-4.58, -4.81, 30.09], [-2.27, -4.57, 28.78], [-4.37, 0.49, 7.55], [-6.54, -10.6, 6.74], [-6.54, -9.27, 9.06], [-8.72, -7.72, 9.2], [-4.36, 0.02, 11.36], [-6.54, -10.76, 11.32], [-6.54, -9.25, 13.52], [-8.72, -7.71, 13.52], [-4.36, 0.0, 15.7], [-6.54, -10.79, 15.7], [-6.54, -9.25, 17.88], [-8.72, -7.71, 17.88], [-4.36, 0.0, 20.06], [-6.54, -10.79, 20.06], [-6.54, -9.25, 22.24], [-8.72, -7.71, 22.24], [-4.33, -0.04, 24.5], [-2.2, 1.55, 24.37], [-6.42, -9.04, 26.39], [-8.82, -7.78, 26.55], [-4.38, 0.46, 29.17], [-6.5, -10.75, 28.36], [-4.37, -11.84, 7.55], [-10.9, -4.43, 6.74], [-10.9, -3.11, 9.06], [-4.36, -7.72, 9.2], [-4.36, -12.31, 11.36], [-10.9, -4.59, 11.32], [-10.9, -3.08, 13.52], [-4.36, -7.71, 13.52], [-4.36, -12.33, 15.7], [-10.9, -4.62, 15.7], [-10.9, -3.08, 17.88], [-4.36, -7.71, 17.88], [-8.72, 6.17, 20.06], [-10.9, -4.62, 20.06], [-10.9, -3.08, 22.24], [-4.36, -7.71, 22.24], [-0.05, -0.05, 24.47], [-10.96, -4.64, 24.43], [-11.1, -3.1, 26.63], [-4.35, -7.48, 26.88], [-4.5, -10.63, 30.08], [-10.75, -4.23, 29.12], [-6.51, -6.52, 53.81], [-4.76, -9.9, 53.18], [-7.85, -9.18, 52.56], [-12.1, -6.1, 52.0], [-9.23, -6.47, 51.4], [-2.22, 0.73, 50.43], [-5.93, -7.61, 50.05], [-12.0, -6.47, 48.99], [-9.07, -6.95, 48.34], [-4.71, -10.03, 48.09], [-7.65, -9.55, 47.38], [-1.56, -0.45, 46.37], [-6.56, -6.47, 46.01], [-4.83, -9.7, 44.99], [-7.77, -9.22, 44.29], [-12.13, -6.14, 44.03], [-9.18, -6.62, 43.32], [-2.2, 0.72, 42.31], [-5.92, -7.65, 41.95], [-12.01, -6.47, 40.94], [-9.07, -6.95, 40.23], [-4.71, -10.03, 39.98], [-7.65, -9.55, 39.27], [-1.56, -0.45, 38.26], [-6.56, -6.47, 37.9], [-4.83, -9.7, 36.89], [-7.77, -9.22, 36.18], [-12.13, -6.14, 35.93], [-9.19, -6.65, 35.17], [-2.14, 0.56, 34.09], [-6.04, -7.61, 33.88], [-11.87, -6.34, 32.8], [-9.05, -7.27, 32.26], [-4.61, -9.81, 32.29], [-7.42, -9.46, 31.06], [-1.73, -1.41, 29.71], [-6.51, 3.75, 53.81], [-4.76, 0.38, 53.18], [-7.85, 1.1, 52.56], [-3.38, -1.99, 52.0], [-9.23, 3.8, 51.4], [-6.58, -1.32, 50.43], [-5.93, 2.66, 50.05], [-3.28, -2.36, 48.99], [-9.07, 3.33, 48.34], [-4.71, 0.24, 48.09], [-7.65, 0.73, 47.38], [-5.92, -2.51, 46.37], [-6.56, 3.81, 46.01], [-4.83, 0.58, 44.99], [-7.77, 1.06, 44.29], [-3.41, -2.03, 44.03], [-9.18, 3.66, 43.32], [-6.56, -1.33, 42.31], [-5.92, 2.63, 41.95], [-3.29, -2.36, 40.94], [-9.07, 3.33, 40.23], [-4.71, 0.24, 39.98], [-7.65, 0.73, 39.27], [-5.92, -2.51, 38.26], [-6.56, 3.81, 37.9], [-4.83, 0.58, 36.89], [-7.77, 1.06, 36.18], [-3.41, -2.03, 35.93], [-9.13, 3.68, 35.25], [-6.64, -1.46, 34.06], [-6.02, 2.48, 33.54], [-3.3, -2.57, 32.71], [-9.11, 3.68, 32.36], [-4.47, -0.01, 31.62], [-8.74, 1.26, 30.95], [-6.78, -1.62, 29.78], [-2.15, -4.47, 53.81], [-9.12, -1.68, 53.18], [-3.49, -7.12, 52.56], [-7.74, -4.04, 52.0], [-4.87, -4.42, 51.4], [-10.93, -3.38, 50.43], [-10.29, 0.61, 50.05], [-7.64, -4.41, 48.99], [-4.71, -4.89, 48.34], [-9.07, -1.81, 48.09], [-3.29, -7.49, 47.38], [-10.28, -4.56, 46.37], [-2.2, -4.41, 46.01], [-9.19, -1.48, 44.99], [-3.41, -7.16, 44.29], [-7.77, -4.08, 44.03], [-4.82, -4.56, 43.32], [-10.92, -3.39, 42.31], [-10.28, 0.57, 41.95], [-7.65, -4.41, 40.94], [-4.71, -4.89, 40.23], [-9.07, -1.81, 39.98], [-3.29, -7.49, 39.27], [-10.28, -4.56, 38.26], [-2.2, -4.41, 37.9], [-9.19, -1.48, 36.89], [-3.41, -7.16, 36.18], [-7.77, -4.08, 35.93], [-4.9, -4.57, 35.27], [-10.72, -3.32, 34.2], [-10.33, 0.54, 33.98], [-7.84, -4.66, 31.73], [-4.58, -5.24, 32.39], [-8.99, -1.58, 32.04], [-2.91, -7.67, 30.62], [-10.68, -7.54, 29.55]], "largest_force_eV_per_A": 0.028}, "notes_on_the_results": {"warnings": ["The slab of SrCaGe carries a field, by which its levels are put 0.16 eV higher at the interface than in its middle. The values are less sure for that.", "The joined cell has next to no gap in r²SCAN, so the offsets depend on how the states there are filled.", "The joined cell has rearranged, moving an atom of Al in AlSb by 2.1 Å and an atom of Sr in SrCaGe by 3.1 Å, and another search could end elsewhere."]}, "run_times": ["structure search with the learned potential PET-MAD and D3 (218 atoms): 380 s on 16 vCPUs (AMD EPYC).", "r²SCAN+rVV10 potentials and edges of a bulk crystal in our DFT code, 2 runs (2 to 12 atoms): 8 to 16 s each on 16 vCPUs (AMD EPYC).", "HSE06 band edges of a bulk crystal in our DFT code, 2 runs (2 to 12 atoms): 9 to 15 s each on 16 vCPUs (AMD EPYC).", "r²SCAN+rVV10 relaxation of a slab in our DFT code, 3 runs (108 to 218 atoms): 45 to 2,316 s each on 16 vCPUs (AMD EPYC, Intel Xeon).", "r²SCAN+rVV10 single point of a slab in our DFT code, 3 runs (108 to 218 atoms): 49 to 934 s each on 16 vCPUs (AMD EPYC, Intel Xeon)."]}